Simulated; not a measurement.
{"material": "P6₃/mmc Be(0001) on P-6m2 InSe(0001)", "family": "metals on semiconductors and insulators", "design": {"substrate": "InSe P-6m2", "film": "Be", "fit": 1}, "method": "One abrupt interface between two stoichiometric slabs in vacuum, at 0 K, with the film strained to the substrate. Indices are on the axes of each space group's standard setting. Each crystal was relaxed beforehand in r²SCAN+rVV10 in VASP. The learned potential PET-MAD ranked its faces and endings, and with D3 chose the arrangement, and but for magnetic metals and some other magnets set the film's thinning and inner displacements and each slab's far face, which DFT holds as they are. r²SCAN+rVV10 in our DFT code (PAW, 480 eV, dipole correction) relaxed up to 6 Å on each side of the interface, and the same atoms of each slab alone, for up to three pairs of endings. The values are those of the pair with the highest work of separation less the cost of its two cuts, which is the potential's less what the bare slabs gain in DFT. Band edges are those of the unstrained bulk crystals in HSE06, plus any spin–orbit shift from r²SCAN in VASP, lined up by the atoms' potentials in each slab's middle, and followed to the interface along any field there.", "check_against_measurements": {"summary": "The barriers were compared with published measurements on 249 pairs, whatever face was measured and with a pair's two barriers related by its measured gap, and were 0.45 eV off for electrons and 0.53 for holes (root mean square), with the largest misses on wide gaps. Their differences between two substrates under one metal beat predicting none, though for electrons only narrowly without the gaps of over 5 eV, but those between two metals on one substrate didn't: they were 0.44 eV off against 0.38, though 70% of those measured at 0.2 eV or more had the right sign. The works were compared with those of 62 pairs, mostly from liquid drops on ceramics or glass and then raised by 28% (the median by which the solid metals' calculated surface energies exceed their liquids' measured surface tensions), and were 0.76 J/m² too high on average, most of all on nitrides, SiC and diamond, and their differences were worse than predicting none (1.04 against 0.54 J/m²). The dipole is unchecked. Where two metals' barriers were calculated to differ by 0.65 eV or more, the measured difference was typically a third of that, so a ranking of metals is the calculation's, and may not hold in real contacts. The 25 electron barriers that were calculated at 0.6 eV or less, with 1.5 eV or more for holes, were 0.5 eV too low on average. About a fifth of the library was added after this comparison: most of its magnets, ordered alloys and semimetals, every crystal of over 24 atoms, and those with Pr, Nd or a noble gas. Eleven electron barriers with those metals, seven of them Cr's, were then 0.77 eV off, or 0.43 without Cr on BN, which was 2.2 eV too low. Three more were stopped unfinished.", "properties": {"electron barrier": {"bar": "missed, with an error in a change of substrate of 0.63 eV, against a bar of 0.40 and 1.31 for predicting no change", "least_change_taken_as_resolved": "0.65 eV"}, "hole barrier": {"bar": "missed, with an error in a change of substrate of 0.80 eV, against a bar of 0.40 and 1.71 for predicting no change", "least_change_taken_as_resolved": "0.8 eV"}}, "failed": {"a barrier's change between two metals on one substrate": "an error of 0.44 eV, against a bar of 0.40 and 0.38 for predicting no change", "work of separation": "an error in a change of 1.04 J/m², against a bar of 0.45 and 0.54 for predicting no change"}}, "known_limit": "Against measurements of liquid metals on crystals with a gap, this method's works of separation did worse than predicting no change. They are those of ideal, clean faces, and can be many times the measured ones, above all on diamond, SiC and nitrides.", "warnings": ["Nothing tests how far the two crystals would react in time, or whether this interface could be grown. Other faces, endings or oxygen contents can give very different values."], "substrate": {"formula": "InSe", "space_group": "P-6m2", "lattice_lengths_A": [4.026, 4.026, 16.891], "face": "(0001)", "cells_in_the_ending": 1, "outer_planes_before_relaxing": "Se, In at 1.3 Å", "on_the_relaxed_bare_face": "each element's outermost atom lies at a depth of 0.0 Å for Se and 1.3 Å for In", "hse06_gap_eV": 1.1, "r2scan_rvv10_gap_without_spin_orbit_coupling_eV": 0.79, "spin_orbit_coupling_included": true, "bare_ionisation_energy_eV": 5.66, "bare_electron_affinity_eV": 4.56}, "film": {"formula": "Be", "space_group": "P6_3/mmc", "lattice_lengths_A": [2.261, 2.261, 3.574], "face": "(0001)", "cells_in_the_ending": 1, "outer_planes_before_relaxing": "Be, Be at 1.8 Å", "note": "The lattice lengths are the unstrained crystal's, and the bare levels the strained film's.", "bare_work_function_eV": 5.46}, "fit": "13 cells of Be(0001) on 4 of InSe(0001), with [52-70] along [11-20], in 56.1 Å² and 142 atoms; the film is strained by −1.2% and −1.2% in the plane and +0.1% along its normal", "values": {"electron_barrier_eV": 0.73, "hole_barrier_eV": 0.38, "work_of_separation_J_per_m2": 0.25, "shortest_distance_across_A": 3.25, "interface_dipole_eV": 0.17}, "standard_errors": {}, "definitions": {"electron_barrier_eV": "The substrate's conduction edge less the Fermi level.", "hole_barrier_eV": "The Fermi level less the substrate's valence edge.", "work_of_separation_J_per_m2": "The energy to part the interface into two relaxed slabs, with the film still strained.", "shortest_distance_across_A": "The shortest distance between an atom of the substrate and one of the film.", "interface_dipole_eV": "How far joining raises the film's levels against the substrate's, from where a common vacuum level puts them."}, "search": ["the learned potential PET-MAD, with D3's dispersion, relaxed 32 placings, and has a work of separation of 0.29 J/m² for this one", "InSe ends, before relaxing and in one cell of its face, in Se, In at 1.3 Å", "Be ends, before relaxing and in one cell of its face, in Be, Be at 1.8 Å"], "other_endings": [], "bonding": "shortest distance across 3.25 Å (Be–Se, the film's atom first); contacts within 1.17 times their covalent radii and 0.7 Å of both atoms' shortest: none", "structure": {"cell_A": [[8.052, 0.0, 0.0], [-4.026, 6.973, 0.0], [0.0, 0.0, 56.0]], "symbols": "Se In In Se Se In In Se Se In In Se Se In In Se Se In In Se Se In In Se Se In In Se Se In In Se Se In In Se Se In In Se Se In In Se Se In In Se Se In In Se Se In In Se Se In In Se Se In In Se Be Be Be Be Be Be Be Be Be Be Be Be Be Be Be Be Be Be Be Be Be Be Be Be Be Be Be Be Be Be Be Be Be Be Be Be Be Be Be Be Be Be Be Be Be Be Be Be Be Be Be Be Be Be Be Be Be Be Be Be Be Be Be Be Be Be Be Be Be Be Be Be Be Be Be Be Be Be", "substrate_atoms": 64, "positions_from_the_learned_potential_A": [[0.0, 0.01, 6.55], [0.0, 2.33, 7.82], [0.0, 2.32, 10.61], [0.0, 0.0, 11.87], [2.01, 1.16, 15.0], [0.0, 0.0, 16.26], [0.0, 0.0, 19.05], [2.01, 1.16, 20.32], [0.0, 0.0, 23.44], [0.0, 2.32, 24.71], [0.0, 2.32, 27.5], [0.0, 0.0, 28.76], [2.01, 1.16, 31.89], [0.0, 0.0, 33.16], [4.03, 6.97, 35.97], [2.02, 1.16, 37.21], [-2.01, 3.49, 6.55], [-2.01, 5.82, 7.82], [-2.01, 5.81, 10.61], [-2.01, 3.49, 11.87], [0.0, 4.65, 15.0], [-2.01, 3.49, 16.26], [-2.01, 3.49, 19.05], [0.0, 4.65, 20.32], [-2.01, 3.49, 23.44], [-2.01, 5.81, 24.71], [-2.01, 5.81, 27.5], [-2.01, 3.49, 28.76], [0.0, 4.65, 31.89], [6.04, 3.49, 33.15], [6.04, 3.48, 35.95], [0.0, 4.64, 37.21], [4.03, 0.01, 6.55], [4.03, 2.33, 7.82], [4.03, 2.32, 10.61], [4.03, -0.0, 11.87], [6.04, 1.16, 15.0], [4.03, -0.0, 16.26], [4.03, -0.0, 19.05], [6.04, 1.16, 20.32], [4.03, -0.0, 23.44], [4.03, 2.32, 24.71], [4.03, 2.32, 27.5], [4.03, -0.0, 28.76], [6.04, 1.16, 31.89], [4.02, 0.0, 33.15], [0.0, 6.97, 35.95], [6.03, 1.16, 37.21], [2.02, 3.49, 6.55], [2.02, 5.82, 7.82], [2.01, 5.81, 10.61], [2.01, 3.49, 11.87], [4.03, 4.65, 15.0], [2.01, 3.49, 16.26], [2.01, 3.49, 19.05], [4.03, 4.65, 20.32], [2.01, 3.49, 23.44], [2.01, 5.81, 24.71], [2.01, 5.81, 27.5], [2.01, 3.49, 28.76], [4.03, 4.65, 31.89], [2.01, 3.49, 33.15], [2.01, 3.48, 35.94], [4.03, 4.64, 37.22], [3.5, 4.9, 49.45], [2.25, 5.26, 47.62], [3.49, 4.9, 45.83], [2.26, 5.26, 44.05], [3.5, 4.91, 42.25], [2.25, 5.27, 40.43], [1.33, 4.36, 49.45], [0.09, 4.72, 47.62], [1.33, 4.37, 45.83], [0.09, 4.73, 44.04], [1.33, 4.37, 42.26], [0.09, 4.73, 40.38], [2.88, 2.76, 49.45], [1.63, 3.12, 47.62], [2.87, 2.76, 45.83], [1.64, 3.12, 44.05], [2.88, 2.76, 42.26], [1.64, 3.12, 40.43], [-0.84, 3.83, 49.45], [-2.08, 4.19, 47.62], [-0.84, 3.83, 45.83], [-2.08, 4.19, 44.05], [-0.84, 3.84, 42.26], [-2.08, 4.19, 40.43], [0.71, 2.22, 49.45], [-0.53, 2.58, 47.62], [0.71, 2.22, 45.83], [-0.53, 2.58, 44.05], [0.71, 2.23, 42.26], [-0.53, 2.58, 40.43], [2.26, 0.61, 49.45], [1.01, 0.97, 47.62], [2.25, 0.61, 45.83], [1.02, 0.97, 44.05], [2.25, 0.61, 42.25], [1.01, 0.97, 40.4], [5.04, 3.29, 49.45], [3.8, 3.65, 47.62], [5.04, 3.3, 45.83], [3.8, 3.65, 44.05], [5.04, 3.3, 42.26], [3.81, 3.65, 40.41], [6.59, 1.68, 49.45], [5.35, 2.04, 47.62], [6.59, 1.69, 45.83], [5.35, 2.04, 44.05], [6.6, 1.69, 42.25], [5.35, 2.05, 40.41], [0.09, 0.07, 49.45], [6.9, 0.43, 47.62], [0.09, 0.08, 45.83], [6.9, 0.43, 44.05], [0.09, 0.08, 42.27], [6.91, 0.43, 40.41], [-2.39, 5.44, 49.45], [4.42, 5.8, 47.62], [-2.39, 5.44, 45.83], [4.42, 5.8, 44.05], [-2.39, 5.44, 42.27], [4.43, 5.81, 40.41], [4.42, 1.15, 49.45], [3.18, 1.51, 47.62], [4.42, 1.15, 45.83], [3.19, 1.51, 44.05], [4.43, 1.15, 42.26], [3.19, 1.51, 40.41], [1.95, 6.51, 49.45], [0.7, 6.87, 47.62], [1.94, 6.51, 45.83], [0.71, 6.87, 44.05], [1.95, 6.52, 42.26], [0.71, 6.87, 40.43], [-0.22, 5.97, 49.45], [-1.46, 6.33, 47.62], [-0.22, 5.98, 45.83], [-1.46, 6.34, 44.05], [-0.22, 5.98, 42.26], [-1.46, 6.33, 40.43]], "relaxed_positions_A": [[0.0, 0.01, 6.55], [0.0, 2.33, 7.82], [0.0, 2.32, 10.61], [0.0, 0.0, 11.87], [2.01, 1.16, 15.0], [0.0, 0.0, 16.26], [0.0, 0.0, 19.05], [2.01, 1.16, 20.32], [0.0, 0.0, 23.44], [0.0, 2.32, 24.71], [0.0, 2.32, 27.5], [0.0, 0.0, 28.76], [2.01, 1.16, 31.89], [-0.0, 0.0, 33.13], [4.02, 6.97, 35.9], [2.01, 1.16, 37.16], [-2.01, 3.49, 6.55], [-2.01, 5.82, 7.82], [-2.01, 5.81, 10.61], [-2.01, 3.49, 11.87], [0.0, 4.65, 15.0], [-2.01, 3.49, 16.26], [-2.01, 3.49, 19.05], [0.0, 4.65, 20.32], [-2.01, 3.49, 23.44], [-2.01, 5.81, 24.71], [-2.01, 5.81, 27.5], [-2.01, 3.49, 28.76], [0.0, 4.65, 31.89], [6.04, 3.49, 33.14], [6.04, 3.49, 35.91], [-0.0, 4.65, 37.17], [4.03, 0.01, 6.55], [4.03, 2.33, 7.82], [4.03, 2.32, 10.61], [4.03, 0.0, 11.87], [6.04, 1.16, 15.0], [4.03, 0.0, 16.26], [4.03, 0.0, 19.05], [6.04, 1.16, 20.32], [4.03, 0.0, 23.44], [4.03, 2.32, 24.71], [4.03, 2.32, 27.5], [4.03, 0.0, 28.76], [6.04, 1.16, 31.89], [4.02, 0.0, 33.14], [-0.0, 6.97, 35.91], [6.04, 1.16, 37.16], [2.02, 3.49, 6.55], [2.02, 5.82, 7.82], [2.01, 5.81, 10.61], [2.01, 3.49, 11.87], [4.03, 4.65, 15.0], [2.01, 3.49, 16.26], [2.01, 3.49, 19.05], [4.03, 4.65, 20.32], [2.01, 3.49, 23.44], [2.01, 5.81, 24.71], [2.01, 5.81, 27.5], [2.01, 3.49, 28.76], [4.03, 4.65, 31.89], [2.01, 3.49, 33.14], [2.01, 3.49, 35.91], [4.03, 4.65, 37.16], [3.51, 4.9, 49.57], [2.27, 5.26, 47.74], [3.51, 4.9, 45.95], [2.27, 5.26, 44.14], [3.5, 4.9, 42.32], [2.23, 5.27, 40.48], [1.35, 4.36, 49.57], [0.1, 4.72, 47.74], [1.34, 4.36, 45.95], [0.11, 4.72, 44.13], [1.34, 4.36, 42.33], [0.07, 4.73, 40.42], [2.9, 2.75, 49.57], [1.65, 3.11, 47.74], [2.89, 2.75, 45.95], [1.66, 3.11, 44.15], [2.88, 2.75, 42.33], [1.62, 3.12, 40.48], [-0.82, 3.82, 49.57], [-2.06, 4.18, 47.74], [-0.82, 3.83, 45.95], [-2.06, 4.18, 44.15], [-0.84, 3.83, 42.33], [-2.1, 4.2, 40.48], [0.73, 2.21, 49.57], [-0.51, 2.57, 47.74], [0.73, 2.22, 45.95], [-0.52, 2.57, 44.14], [0.71, 2.22, 42.34], [-0.55, 2.59, 40.48], [2.28, 0.6, 49.57], [1.03, 0.96, 47.74], [2.27, 0.61, 45.95], [1.03, 0.96, 44.14], [2.26, 0.61, 42.32], [0.99, 0.98, 40.46], [5.06, 3.29, 49.57], [3.82, 3.65, 47.74], [5.06, 3.29, 45.95], [3.82, 3.64, 44.14], [5.05, 3.29, 42.34], [3.78, 3.65, 40.45], [6.61, 1.68, 49.57], [5.37, 2.04, 47.74], [6.61, 1.68, 45.95], [5.37, 2.04, 44.14], [6.6, 1.68, 42.32], [5.33, 2.05, 40.46], [0.11, 0.07, 49.57], [6.92, 0.43, 47.74], [0.11, 0.07, 45.95], [6.92, 0.43, 44.14], [0.1, 0.07, 42.34], [6.89, 0.44, 40.46], [-2.37, 5.43, 49.57], [4.44, 5.79, 47.74], [-2.37, 5.44, 45.95], [4.44, 5.79, 44.14], [-2.38, 5.44, 42.34], [4.41, 5.81, 40.46], [4.44, 1.14, 49.57], [3.2, 1.5, 47.74], [4.44, 1.14, 45.95], [3.2, 1.5, 44.14], [4.43, 1.14, 42.33], [3.17, 1.52, 40.46], [1.97, 6.5, 49.57], [0.72, 6.86, 47.74], [1.96, 6.51, 45.95], [0.72, 6.86, 44.14], [1.95, 6.51, 42.33], [0.68, 6.88, 40.48], [-0.2, 5.97, 49.57], [-1.44, 6.33, 47.74], [-0.2, 5.97, 45.95], [-1.44, 6.33, 44.14], [-0.21, 5.97, 42.33], [-1.48, 6.34, 40.48]], "largest_force_eV_per_A": 0.024}, "run_times": ["structure search with the learned potential PET-MAD and D3 (142 atoms): 185 s on 16 vCPUs (AMD EPYC).", "r²SCAN+rVV10 potentials and edges of a bulk crystal in our DFT code (8 atoms): 7 s on 16 vCPUs (AMD EPYC).", "HSE06 band edges of a bulk crystal in our DFT code (8 atoms): 10 s on 16 vCPUs (AMD EPYC).", "r²SCAN+rVV10 relaxation of a slab in our DFT code, 3 runs (64 to 142 atoms): 42 to 357 s each on 16 vCPUs (AMD EPYC).", "r²SCAN+rVV10 single point of a slab in our DFT code, 3 runs (64 to 142 atoms): 33 to 518 s each on 16 vCPUs (AMD EPYC)."]}